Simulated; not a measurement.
{"formula": "Na2B2S7", "space_group": "C2/c", "property": "band gap", "method": {"name": "HSE06, without phonons or spin–orbit coupling, but for the values that name the coupling", "program": "dft", "known_error": "In our tests on 150 semiconductors to which it gave 1 to 4 eV, HSE06 missed the measured gap by 0.3 eV on average, and was up to about 1 eV too narrow in ionic ones."}, "notes": ["HSE06's band edges were sought on its k-mesh, at points where the ground state's bands lie at or near their edges, and where its own levels pointed to a narrower gap. So a place that symmetry doesn't fix is usually taken from those bands, and is only rough.", "Coordinates of k are in the reciprocal axes of the conventional cell."], "structure": {"cell": {"a": 14.122, "b": 6.433, "c": 11.287, "beta": 120.62}, "sites": [["Na", "8f", 0.1052, 0.2292, 0.0352], ["B", "8f", 0.1177, 0.2845, 0.351], ["S", "4e", 0, 0.4774, 0.25], ["S", "8f", 0.0813, 0.0112, 0.2729], ["S", "8f", 0.1296, 0.3097, 0.5262], ["S", "8f", 0.2399, 0.3834, 0.3389]], "relaxed_in": "r²SCAN", "starting_structure": "a guess, made by putting other elements into another crystal's structure, and relaxing or resizing it with learned potentials"}, "values": {"band_gap_eV": 3.52, "gap_type": "indirect", "valence_top_at": "Γ", "conduction_bottom_at": "near k = (0, 0.55, 0)", "least_direct_gap_eV": 3.63, "least_direct_gap_at": "Γ", "band_gap_with_spin_orbit_eV": 3.51}, "ground_state": {"method": "r²SCAN", "program": "dft", "energy_above_hull_meV_per_atom": 1, "band_gap_eV": 2.71, "magnetic_order": "none"}, "notes_on_the_results": {"notes": ["The gap with spin–orbit coupling is HSE06's, less the 0.01 eV that the coupling takes from the gap in r²SCAN on this structure."]}, "run_times": {"this_property": ["HSE06 single point with band energies (22 atoms, 24 k-points, bands at 8 k-points): 18 s on 16 vCPUs (AMD EPYC).", "r²SCAN+SOC single point with band energies (22 atoms, 24 k-points, with a search for the band edges over many further k-points): 27 s on 16 vCPUs (Intel Xeon).", "Together these used 12 vCPU-minutes.", "Of these, the runs added for a study of the band edges with spin–orbit coupling (methods run: r²SCAN+SOC) used 7.2 vCPU-minutes.", "A calculation may also rest on runs that weren't added for it."]}}